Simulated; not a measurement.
{"title": "Ordered monolayers of R–SH (R = 11-hydroxyundecyl) on bare Ag(111)", "method": "Plane-wave PAW DFT in VASP 6.6.1, at 0 K with no vibrations. rev-vdW-DF2 relaxed the structures, and r²SCAN+rVV10, optB88-vdW and BEEF-vdW are single points on those. The three vdW-DFs use VASP's recommended PAW datasets at 500 eV, and r²SCAN+rVV10 harder ones at 600 eV. The single points have real-space projectors, a dipole correction and on a metal a finer mesh of k-points than the relaxations. Smearing is Gaussian, of 0.15 eV on a metal and otherwise 0.03, and energies are extrapolated to none. At each density, rigid molecules with extended chains were packed from random starts, the learned potential PET-MAD-S with D3 relaxed and varied the best of those, and DFT relaxed the lowest few. The free molecule is the lowest of up to four conformers, with its chain extended.", "known_errors": "This kind of calculation missed our marks against measured monolayers, each of which was compared at its measured density, or else at the one with the lowest energy per molecule. For 33 layers the change of work function was off by 0.5 to 0.6 eV (69 to 87%, by the functional), mostly too negative, which is about as poor as guessing one value. Only 8 of those were measured from a clean face, and there rev-vdW-DF2 was off by 0.4 eV (56%). The tilts of 22 were off by 23° (109%), mostly too large. The thicknesses of 13 were off by 18%, and the densities of 18 by 19%, both mostly too small. The energies are unchecked. A second, harder search of 55 random layers found a packing over 0.1 eV lower for 3 of them, by up to 0.3 eV (16%). It moved their changes of work function, which depend strongly on the packing, by about 0.14 eV (12%) on average, and by up to 1.6 eV. Finer k-points moved 16 layers' energies by at most 0.02 eV (0.3% on average). The layer is a perfect crystal with at most three molecules in its cell, on a flat face. So small a cell can space the heads unevenly, which overstates a layer's crowding. A real layer has disordered chains, domains and pinholes, and may rebuild the face, as thiolates do on Cu, Ag and Au by binding adatoms. The search started from the stated form of the head, with acidic protons free to move, so another form may be lower. No barrier to forming the layer, or to its falling apart, was calculated. The energies leave out the entropy that a gas loses on binding, and any solvent, so they don't by themselves say which density forms. ", "face": {"name": "bare Ag(111)", "made": "The slab was cut from the bulk crystal, with 4 atomic layers. The lowest 2 are held at the bulk's places. It keeps the lattice constants of r²SCAN+rVV10, and was relaxed again in each layer's own cell."}, "molecule": {"formula": "C₁₁H₂₄OS", "smiles": "SCCCCCCCCCCCO", "R": "11-hydroxyundecyl"}, "equation": "R–SH → RS* + ½ H₂", "notation": "* marks what is on the face, and a negative energy is downhill from the clean face and the gas. A tilt is from the face's normal, and the thickness runs from the clean face's highest atom to each molecule's highest, both other than H, and is averaged over the cell's molecules. The change of work function is that of the vacuum level over the face, against that under the slab.", "layers": [{"molecules_per_nm²": 5.56, "area_per_molecule_Å²": 18.0, "molecules_in_the_cell": 2, "k_points": "6×9", "energy_of_the_equation_per_molecule_eV": {"rev-vdW-DF2": -1.65, "r²SCAN+rVV10": -1.8, "optB88-vdW": -2.04, "BEEF-vdW": -1.0}, "energy_per_area_in_rev-vdW-DF2_eV_per_nm²": -9.2, "change_of_work_function_eV": {"rev-vdW-DF2": 0.4, "r²SCAN+rVV10": 0.48, "optB88-vdW": 0.45, "BEEF-vdW": 0.64}, "work_function_of_the_clean_slab_eV": {"rev-vdW-DF2": 4.77, "r²SCAN+rVV10": 4.53, "optB88-vdW": 4.79, "BEEF-vdW": 4.65}, "tilt_of_each_tail_degrees": [10, 13], "thickness_Å": 16.9, "gauche_bonds_within_the_cell's_tails": 0, "each_molecule's_bonds_to_the_face_Å": ["S–Ag 2.52, S–Ag 2.61, S–Ag 3.05", "S–Ag 2.49, S–Ag 2.56, S–Ag 2.62"], "packings_relaxed_with_the_potential": 80, "DFT's_other_packings_above_it_eV_per_molecule": [0.04, 0.12]}, {"molecules_per_nm²": 4.63, "area_per_molecule_Å²": 21.6, "molecules_in_the_cell": 1, "k_points": "10×10", "energy_of_the_equation_per_molecule_eV": {"rev-vdW-DF2": -1.66, "r²SCAN+rVV10": -1.83, "optB88-vdW": -2.07, "BEEF-vdW": -1.05}, "energy_per_area_in_rev-vdW-DF2_eV_per_nm²": -7.7, "change_of_work_function_eV": {"rev-vdW-DF2": -0.24, "r²SCAN+rVV10": -0.15, "optB88-vdW": -0.22, "BEEF-vdW": 0.01}, "work_function_of_the_clean_slab_eV": {"rev-vdW-DF2": 4.77, "r²SCAN+rVV10": 4.53, "optB88-vdW": 4.8, "BEEF-vdW": 4.65}, "tilt_of_each_tail_degrees": [38], "thickness_Å": 14.1, "gauche_bonds_within_the_cell's_tails": 0, "each_molecule's_bonds_to_the_face_Å": ["S–Ag 2.53, S–Ag 2.53"], "packings_relaxed_with_the_potential": 54, "DFT's_other_packings_above_it_eV_per_molecule": [0.0, 0.03]}, {"molecules_per_nm²": 3.97, "area_per_molecule_Å²": 25.2, "molecules_in_the_cell": 2, "k_points": "4×9", "energy_of_the_equation_per_molecule_eV": {"rev-vdW-DF2": -1.63, "r²SCAN+rVV10": -1.84, "optB88-vdW": -2.03, "BEEF-vdW": -0.99}, "energy_per_area_in_rev-vdW-DF2_eV_per_nm²": -6.5, "change_of_work_function_eV": {"rev-vdW-DF2": -0.38, "r²SCAN+rVV10": -0.3, "optB88-vdW": -0.34, "BEEF-vdW": -0.16}, "work_function_of_the_clean_slab_eV": {"rev-vdW-DF2": 4.8, "r²SCAN+rVV10": 4.55, "optB88-vdW": 4.81, "BEEF-vdW": 4.67}, "tilt_of_each_tail_degrees": [48, 48], "thickness_Å": 12.0, "gauche_bonds_within_the_cell's_tails": 0, "each_molecule's_bonds_to_the_face_Å": ["S–Ag 2.51, S–Ag 2.55", "S–Ag 2.54, S–Ag 2.56, S–Ag 2.74"], "packings_relaxed_with_the_potential": 80, "DFT's_other_packings_above_it_eV_per_molecule": [0.0, 0.02]}], "between_the_densities": {"molecules_per_nm²_with_the_lowest_energy_per_molecule": {"rev-vdW-DF2": 4.63, "r²SCAN+rVV10": 3.97, "optB88-vdW": 4.63, "BEEF-vdW": 4.63}, "one_density_is_within_0.05_eV_of_the_lowest_in_every_method": true, "energy_of_each_added_molecule_eV": {"from 3.97 to 4.63 per nm²": {"rev-vdW-DF2": -1.8, "r²SCAN+rVV10": -1.8, "optB88-vdW": -2.3, "BEEF-vdW": -1.4}, "from 4.63 to 5.56 per nm²": {"rev-vdW-DF2": -1.6, "r²SCAN+rVV10": -1.7, "optB88-vdW": -1.9, "BEEF-vdW": -0.7}}, "note": "An added molecule's energy is a small difference between two layers, which magnifies their errors several times."}, "structure_of_one_layer": {"molecules_per_nm²": 4.63, "cell_Å": [[-4.324, 2.496, 0.0], [0.0, -4.993, 0.0], [0.0, 0.0, 42.0]], "atoms_Å": ["Ag -1.44 -0.83 1.00 held", "Ag 0.00 -1.66 3.35 held", "Ag -2.87 -0.02 5.75", "Ag -1.47 -0.82 8.16", "Ag -2.88 1.66 1.00 held", "Ag -1.44 0.83 3.35 held", "Ag -0.02 0.02 5.75", "Ag -2.87 1.67 7.99", "Ag 0.00 -3.33 1.00 held", "Ag -2.88 -1.66 3.35 held", "Ag -1.43 -2.49 5.71", "Ag 0.01 -3.36 8.15", "S -0.60 -2.02 10.20", "C -1.89 -3.01 11.09", "C -1.34 -3.54 12.41", "C -2.34 -4.47 13.10", "C -1.84 -5.02 14.43", "C -2.81 -5.98 15.10", "C -2.32 -6.53 16.43", "C -3.30 -7.49 17.10", "C -2.79 -8.05 18.43", "C -3.77 -9.01 19.10", "C -3.25 -9.59 20.41", "C -4.23 -10.55 21.06", "O -3.57 -11.18 22.17", "H -2.78 -2.38 11.23", "H -2.18 -3.87 10.45", "H -1.09 -2.69 13.08", "H -0.40 -4.08 12.22", "H -3.30 -3.94 13.25", "H -2.57 -5.31 12.42", "H -0.87 -5.53 14.27", "H -1.62 -4.18 15.12", "H -3.03 -6.82 14.41", "H -3.78 -5.47 15.25", "H -2.10 -5.69 17.12", "H -1.35 -7.05 16.28", "H -3.52 -8.33 16.41", "H -4.26 -6.98 17.26", "H -1.83 -8.58 18.26", "H -2.57 -7.22 19.12", "H -4.01 -9.84 18.40", "H -4.73 -8.49 19.27", "H -3.01 -8.77 21.12", "H -2.30 -10.14 20.23", "H -4.55 -11.31 20.32", "H -5.14 -10.01 21.40", "H -4.24 -11.70 22.67"]}, "run_times": ["rev-vdW-DF2 relaxation of a molecule in VASP, with the learned potential PET-MAD-S choosing the steps, 4 runs (37 atoms): 345 to 493 s each on 32 vCPUs (AMD EPYC, Intel Xeon).", "single points of a molecule in VASP, in rev-vdW-DF2, optB88-vdW, BEEF-vdW (37 atoms): 361 s on 32 vCPUs (AMD EPYC).", "single points of a molecule in VASP, in r²SCAN+rVV10 (37 atoms): 386 s on 32 vCPUs (Intel Xeon).", "rev-vdW-DF2 relaxation of a molecule in VASP, with the learned potential PET-MAD-S choosing the steps (2 atoms): 160 s on 8 vCPUs (AMD EPYC).", "single points of a molecule in VASP, in rev-vdW-DF2, optB88-vdW, BEEF-vdW (2 atoms): 206 s on 8 vCPUs (AMD EPYC).", "single points of a molecule in VASP, in r²SCAN+rVV10 (2 atoms): 183 s on 8 vCPUs (AMD EPYC).", "search over packings with the learned potential PET-MAD-S and D3, 2 runs (92 to 100 atoms): 383 to 461 s each on 32 vCPUs (AMD EPYC).", "rev-vdW-DF2 relaxation in VASP, with the learned potential PET-MAD-S choosing the steps, 6 runs (92 to 100 atoms): 1,481 to 4,270 s each on 32 vCPUs (AMD EPYC).", "rev-vdW-DF2 relaxation in VASP, with the learned potential PET-MAD-S choosing the steps, 9 runs (12 to 48 atoms): 404 to 1,648 s each on 16 vCPUs (AMD EPYC, Intel Xeon).", "single points in VASP, in rev-vdW-DF2, optB88-vdW, BEEF-vdW, 2 runs (92 to 100 atoms): 2,248 to 2,485 s each on 32 vCPUs (AMD EPYC).", "single points in VASP, in r²SCAN+rVV10, 6 runs (12 to 100 atoms): 1,378 to 6,067 s each on 32 vCPUs (AMD EPYC, Intel Xeon).", "single points in VASP, in rev-vdW-DF2, with spin, 2 runs (92 to 100 atoms): 768 to 808 s each on 32 vCPUs (AMD EPYC, Intel Xeon).", "single points in VASP, in rev-vdW-DF2, optB88-vdW, BEEF-vdW, 4 runs (12 to 48 atoms): 1,855 to 2,822 s each on 16 vCPUs (AMD EPYC).", "search over packings with the learned potential PET-MAD-S and D3 (48 atoms): 184 s on 16 vCPUs (AMD EPYC).", "single points in VASP, in rev-vdW-DF2, with spin (48 atoms): 455 s on 16 vCPUs (AMD EPYC)."]}